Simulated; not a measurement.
{"formula": "Ta2Ru6C", "space_group": "Fm-3m", "property": "orbital make-up of the electronic states", "method": {"name": "r²SCAN, with Löwdin's projections of the states", "program": "our DFT code", "known_error": "In our tests on 61 crystals, our DFT code and VASP agreed within 0.05 eV on a centre and 1 point on a share nine times in ten, but another choice of orbitals often changes a share by 10 to 60% of itself, and typically moves a centre by 0.1 eV, or by 0.3 for an early metal's d and 0.7 for a metal's p."}, "notes": ["Our DFT code projects the states on free atoms' orbitals, made orthogonal by Löwdin's method, and our own script averages over energy, so counts and shares are approximate.", "A shell's centre is the mean energy of the middle 80% of its filled states, over all its element's atoms, and its marks are the means around their 10% and 90% points. Its count includes its share of the bonds, so a formally empty shell has one too.", "Energies are from the Fermi level, and states are counted down to −12 eV, or −17 for Ta 5d and C 2p. A shell may have gaps between its marks, so its centre is a mean and needn't be a level. Weight in a distant band can pull a mark far out, and the centre too.", "Densities of states are of both spins, and are converged to about 5%, except beside narrow peaks and in dips. Those at the Fermi level are averaged over about 0.1 eV, so beside a steep edge they take in its tail.", "The rest of the states lies in shells that aren't named, such as most elements' outer s, or in no orbital, as between the atoms. Most metals' empty p shells aren't projected on, so their neighbours' counts and shares take in part of that weight.", "These states are calculated without spin–orbit coupling, which would split Ta 5d."], "values": {"filled_shells": {"Ta 5d": {"electrons_per_atom": 3.7, "centre_eV": -2.83, "lower_mark_eV": -5.1, "upper_mark_eV": -0.8}, "Ru 4d": {"electrons_per_atom": 7.1, "centre_eV": -2.75, "lower_mark_eV": -5.4, "upper_mark_eV": -0.7}, "C 2p": {"electrons_per_atom": 3.1, "centre_eV": -6.07, "lower_mark_eV": -7.2, "upper_mark_eV": -2.3}}, "states_at_the_fermi_level_per_eV_per_atom": 0.46, "mean_states_per_eV_per_atom_in_ranges_from_the_fermi_level": {"−1.5 to 0 eV": 1.09, "−0.3 to 0 eV": 0.59, "0 to 0.3 eV": 0.37, "0 to 1.5 eV": 0.38}, "shares_at_the_fermi_level_percent": {"Ru 4d": 81, "Ta 5d": 8, "C 2p": 2, "the rest": 10}, "states_at_the_fermi_level_per_eV_per_atom_of_its_element": {"Ta 5d": 0.16, "Ru 4d": 0.56, "C 2p": 0.069}}, "structure": {"cell": {"a": 7.871}, "sites": [["Ta", "8c", 0.25, 0.25, 0.25], ["Ru", "24e", 0.2555, 0, 0], ["C", "4a", 0, 0, 0]], "relaxed_in": "r²SCAN", "starting_structure": "a guess, made by putting other elements into another crystal's structure, and relaxing or resizing it with learned potentials"}, "ground_state": {"method": "r²SCAN", "program": "our DFT code", "energy_above_hull_meV_per_atom": 0, "magnetic_order": "none"}, "notes_on_the_results": {"notes": ["Within 1.5 eV of the Fermi level the density of states, per eV and atom and averaged over about 0.1 eV, is highest (1.58) at −0.60 eV. Within 1.5 eV of the Fermi level it is lowest (0.30) at +0.60 eV."]}, "run_times": {"this_property": ["Our DFT code, r²SCAN single point with density of states (9 atoms, 8×8×8 k-mesh, 15×15×15 k-mesh for the density of states): 24 s on 4 vCPUs (AMD EPYC)."]}}